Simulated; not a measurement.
{"formula": "CsGaCr2O8", "space_group": "C2/m", "property": "band gap", "method": {"name": "HSE06, without phonons or spin–orbit coupling, but for the values that name the coupling", "program": "dft", "known_error": "We have no test on chromates, and in our tests on 35 oxides of other early transition metals with wide gaps, HSE06 lay 1.0 eV above the measured edge of absorption on average."}, "notes": ["The chromate ion also absorbs light below this gap, by an excitation within the ion, so the gap is no edge of absorption.", "HSE06's band edges were sought on its k-mesh, at points where the ground state's bands lie at or near their edges, and where its own levels pointed to a narrower gap. So a place that symmetry doesn't fix is usually taken from those bands, and is only rough.", "Coordinates of k are in the reciprocal axes of the conventional cell."], "structure": {"cell": {"a": 8.659, "b": 5.453, "c": 8.467, "beta": 96.25}, "sites": [["Cs", "2a", 0, 0, 0], ["Ga", "2c", 0, 0, 0.5], ["Cr", "4i", 0.3773, 0, 0.6847], ["O", "4i", 0.2264, 0, 0.5512], ["O", "4i", 0.3272, 0, 0.8611], ["O", "8j", 0.017, 0.2498, 0.3368]], "relaxed_in": "r²SCAN", "starting_structure": "a guess, made by putting other elements into a known structure and scaling its cell"}, "values": {"band_gap_eV": 3.78, "gap_type": "indirect", "valence_top_at": "zone-boundary point k = (0, 0, 0.5)", "conduction_bottom_at": "near k = (0, 0.67, 0)", "least_direct_gap_eV": 3.96, "least_direct_gap_at": "zone-boundary point k = (1, 0, 0)", "band_gap_with_spin_orbit_eV": 3.78}, "ground_state": {"method": "r²SCAN", "program": "dft", "energy_above_hull_meV_per_atom": 0, "band_gap_eV": 2.69, "magnetic_order": "none"}, "notes_on_the_results": {"notes": ["Spin–orbit coupling doesn't change the gap in r²SCAN on this structure, and so is taken not to change HSE06's."]}, "run_times": {"this_property": ["HSE06 single point with band energies (12 atoms, 50 k-points, bands at 7 k-points): 19 s on 16 vCPUs (Intel Xeon).", "r²SCAN+SOC single point with band energies (12 atoms, 50 k-points, with a search for the band edges over many further k-points): 10 s on 16 vCPUs (AMD EPYC).", "Together these used 7.7 vCPU-minutes.", "Of these, the runs added for a study of the band edges with spin–orbit coupling (methods run: r²SCAN+SOC) used 2.7 vCPU-minutes.", "A calculation may also rest on runs that weren't added for it."]}}